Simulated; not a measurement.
{"series": "Ordered monolayers: R–OH → RO* + ½ H₂; bare Ru(0001); 4.54 molecules per nm²", "what_changes": "the tail", "about": "These values are gathered from the members' own records, and the series may have further members that aren't given here. A pair of members is compared in the methods that have both. The methods disagree on it if two put it in opposite orders, each by more than any stated margin, and it's otherwise too close to tell if one is within that margin. Signs are counted likewise. A percentage is null where the mean size is within the margin. Agreement between methods doesn't show that they're right.", "quantities": [{"quantity": "the energy of the equation, per molecule, in eV", "methods_and_checks": ["Plane-wave PAW DFT in VASP 6.6.1, at 0 K with no vibrations. rev-vdW-DF2 relaxed the structures, and r²SCAN+rVV10, optB88-vdW and BEEF-vdW are single points on those. These calculations missed our marks against measured monolayers, as their changes of work function are off by 69 to 87%, mostly too negative, and their energies are unchecked. A second, harder search of 55 random layers found a packing over 0.1 eV lower for 3 of them, by up to 0.3 eV (16%). It moved their changes of work function, which depend strongly on the packing, by about 0.14 eV (12%) on average, and by up to 1.6 eV."], "members": [{"member": "R = butyl", "rev-vdW-DF2": -1.02, "r²SCAN+rVV10": -1.11, "optB88-vdW": -1.16, "BEEF-vdW": -0.63}, {"member": "R = phenyl", "note": "This layer is overcrowded: in rev-vdW-DF2 that of 3.97 per nm², at -1.73 eV a molecule, is lower even per area.", "rev-vdW-DF2": -1.03, "r²SCAN+rVV10": -1.19, "optB88-vdW": -1.12}, {"member": "R = octyl", "rev-vdW-DF2": -1.35, "r²SCAN+rVV10": -1.46, "optB88-vdW": -1.64, "BEEF-vdW": -0.88}, {"member": "R = dodecyl", "rev-vdW-DF2": -1.71, "r²SCAN+rVV10": -1.84, "optB88-vdW": -2.14, "BEEF-vdW": -1.13}, {"member": "R = octadecyl", "rev-vdW-DF2": -2.22, "r²SCAN+rVV10": -2.37, "optB88-vdW": -2.85, "BEEF-vdW": -1.5}]}, {"quantity": "the change of work function, in eV", "methods_and_checks": ["Plane-wave PAW DFT in VASP 6.6.1, at 0 K with no vibrations. rev-vdW-DF2 relaxed the structures, and r²SCAN+rVV10, optB88-vdW and BEEF-vdW are single points on those. These calculations missed our marks against measured monolayers, as their changes of work function are off by 69 to 87%, mostly too negative, and their energies are unchecked. A second, harder search of 55 random layers found a packing over 0.1 eV lower for 3 of them, by up to 0.3 eV (16%). It moved their changes of work function, which depend strongly on the packing, by about 0.14 eV (12%) on average, and by up to 1.6 eV."], "members": [{"member": "R = butyl", "rev-vdW-DF2": -1.79, "r²SCAN+rVV10": -1.74, "optB88-vdW": -1.74, "BEEF-vdW": -1.6}, {"member": "R = phenyl", "note": "This layer is overcrowded: in rev-vdW-DF2 that of 3.97 per nm², at -1.73 eV a molecule, is lower even per area.", "rev-vdW-DF2": -1.35, "r²SCAN+rVV10": -1.29, "optB88-vdW": -1.29, "BEEF-vdW": -1.14}, {"member": "R = octyl", "rev-vdW-DF2": -1.71, "r²SCAN+rVV10": -1.67, "optB88-vdW": -1.66, "BEEF-vdW": -1.53}, {"member": "R = dodecyl", "rev-vdW-DF2": -2.06, "r²SCAN+rVV10": -2.02, "optB88-vdW": -2.03, "BEEF-vdW": -1.89}, {"member": "R = octadecyl", "rev-vdW-DF2": -1.85, "r²SCAN+rVV10": -1.81, "optB88-vdW": -1.8, "BEEF-vdW": -1.67}], "agreement": {"margin": 0.3, "all methods": {"on_each_member's_sign": {"agree": 5, "disagree": 0}, "on_each_pair's_order": {"agree": 5, "disagree": 0, "too_close_to_tell": 5}}, "r²SCAN+rVV10 against rev-vdW-DF2": {"on_each_member's_sign": {"agree": 5, "disagree": 0}, "on_each_pair's_order": {"agree": 5, "disagree": 0, "too_close_to_tell": 5}, "mean_difference": 0.046, "mean_absolute_difference_as_percent_of_the_mean_size": 2.6, "mean_absolute_difference_in_changes_between_members_as_percent_of_their_mean_size": 3.2}, "optB88-vdW against rev-vdW-DF2": {"on_each_member's_sign": {"agree": 5, "disagree": 0}, "on_each_pair's_order": {"agree": 5, "disagree": 0, "too_close_to_tell": 5}, "mean_difference": 0.048, "mean_absolute_difference_as_percent_of_the_mean_size": 2.7, "mean_absolute_difference_in_changes_between_members_as_percent_of_their_mean_size": 3.8}, "BEEF-vdW against rev-vdW-DF2": {"on_each_member's_sign": {"agree": 5, "disagree": 0}, "on_each_pair's_order": {"agree": 5, "disagree": 0, "too_close_to_tell": 5}, "mean_difference": 0.186, "mean_absolute_difference_as_percent_of_the_mean_size": 10.6, "mean_absolute_difference_in_changes_between_members_as_percent_of_their_mean_size": 5.8}}}]}